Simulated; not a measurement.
{"material": "I4₁md NbP(101) on P-3m1 MgAl₂C₂(0001)", "family": "metals on semiconductors and insulators", "design": {"substrate": "MgAl2C2", "film": "NbP", "fit": 1}, "method": "One abrupt interface between two stoichiometric slabs in vacuum, at 0 K, with the film strained to the substrate. Indices are on the axes of each space group's standard setting. Each crystal was relaxed beforehand in r²SCAN+rVV10 in VASP. The learned potential PET-MAD ranked its faces and endings, and with D3 chose the arrangement, and but for magnetic metals and some other magnets set the film's thinning and inner displacements and each slab's far face, which DFT holds as they are. r²SCAN+rVV10 in our DFT code (PAW, 480 eV, dipole correction) relaxed up to 6 Å on each side of the interface, and the same atoms of each slab alone, for up to three pairs of endings. The values are those of the pair with the highest work of separation less the cost of its two cuts, which is the potential's less what the bare slabs gain in DFT. Band edges are those of the unstrained bulk crystals in HSE06, plus any spin–orbit shift from r²SCAN in VASP, lined up by the atoms' potentials in each slab's middle, and followed to the interface along any field there.", "check_against_measurements": {"summary": "The barriers were compared with published measurements on 249 pairs, whatever face was measured and with a pair's two barriers related by its measured gap, and were 0.45 eV off for electrons and 0.53 for holes (root mean square), with the largest misses on wide gaps. Their differences between two substrates under one metal beat predicting none, though for electrons only narrowly without the gaps of over 5 eV, but those between two metals on one substrate didn't: they were 0.44 eV off against 0.38, though 70% of those measured at 0.2 eV or more had the right sign. The works were compared with those of 62 pairs, mostly from liquid drops on ceramics or glass and then raised by 28% (the median by which the solid metals' calculated surface energies exceed their liquids' measured surface tensions), and were 0.76 J/m² too high on average, most of all on nitrides, SiC and diamond, and their differences were worse than predicting none (1.04 against 0.54 J/m²). The dipole is unchecked. Where two metals' barriers were calculated to differ by 0.65 eV or more, the measured difference was typically a third of that, so a ranking of metals is the calculation's, and may not hold in real contacts. The 25 electron barriers that were calculated at 0.6 eV or less, with 1.5 eV or more for holes, were 0.5 eV too low on average. About a fifth of the library was added after this comparison: most of its magnets, ordered alloys and semimetals, every crystal of over 24 atoms, and those with Pr, Nd or a noble gas. Eleven electron barriers with those metals, seven of them Cr's, were then 0.77 eV off, or 0.43 without Cr on BN, which was 2.2 eV too low. Three more were stopped unfinished.", "properties": {"electron barrier": {"bar": "missed, with an error in a change of substrate of 0.63 eV, against a bar of 0.40 and 1.31 for predicting no change", "least_change_taken_as_resolved": "0.65 eV"}, "hole barrier": {"bar": "missed, with an error in a change of substrate of 0.80 eV, against a bar of 0.40 and 1.71 for predicting no change", "least_change_taken_as_resolved": "0.8 eV"}}, "failed": {"a barrier's change between two metals on one substrate": "an error of 0.44 eV, against a bar of 0.40 and 0.38 for predicting no change", "work of separation": "an error in a change of 1.04 J/m², against a bar of 0.45 and 0.54 for predicting no change"}}, "known_limit": "Against measurements of liquid metals on crystals with a gap, this method's works of separation did worse than predicting no change. They are those of ideal, clean faces, and can be many times the measured ones, above all on diamond, SiC and nitrides.", "warnings": ["Nothing tests how far the two crystals would react in time, or whether this interface could be grown. Other faces, endings or oxygen contents can give very different values."], "substrate": {"formula": "MgAl2C2", "space_group": "P-3m1", "lattice_lengths_A": [3.366, 3.366, 5.76], "face": "(0001)", "cells_in_the_ending": 1, "outer_planes_before_relaxing": "Al, C at 0.5 Å, Mg at 2.0 Å", "on_the_relaxed_bare_face": "each element's outermost atom lies at a depth of 0.0 Å for Al, 0.4 Å for C and 2.0 Å for Mg", "hse06_gap_eV": 2.53, "r2scan_rvv10_gap_without_spin_orbit_coupling_eV": 2.13, "spin_orbit_coupling_included": false, "bare_ionisation_energy_eV": 4.28, "bare_electron_affinity_eV": 1.75}, "film": {"formula": "NbP", "space_group": "I4_1md", "lattice_lengths_A": [3.334, 3.334, 11.399], "face": "(101)", "cells_in_the_ending": 1, "outer_planes_before_relaxing": "P, Nb at 0.5 Å, Nb at 1.3 Å, P at 2.4 Å", "on_the_relaxed_bare_face": "each element's outermost atom lies at a depth of 0.0 Å for P and 0.5 Å for Nb", "note": "The lattice lengths are the unstrained crystal's, and the bare levels the strained film's.", "bare_work_function_eV": 4.48}, "fit": "2 cells of NbP(101) on 4 of MgAl₂C₂(0001), with [010] along [11-20], in 39.3 Å² and 112 atoms; the film is strained by +1.0% and −1.8% in the plane and +0.4% along its normal", "values": {"electron_barrier_eV": 1.52, "hole_barrier_eV": 1.01, "work_of_separation_J_per_m2": 1.57, "shortest_distance_across_A": 2.0, "interface_dipole_eV": 1.21}, "standard_errors": {"work_of_separation_J_per_m2": 0.08, "electron_barrier_eV": 0.31, "hole_barrier_eV": 0.31, "interface_dipole_eV": 0.21, "shortest_distance_across_A": 0.09}, "definitions": {"electron_barrier_eV": "The substrate's conduction edge less the Fermi level.", "hole_barrier_eV": "The Fermi level less the substrate's valence edge.", "work_of_separation_J_per_m2": "The energy to part the interface into two relaxed slabs, with the film still strained.", "shortest_distance_across_A": "The shortest distance between an atom of the substrate and one of the film.", "interface_dipole_eV": "How far joining raises the film's levels against the substrate's, from where a common vacuum level puts them.", "standard_errors": "Rough allowances for tied endings, a field in a slab, charge in r²SCAN's bands or a semimetal's gap on the k-mesh. They aren't statistical, and leave out the method's own error."}, "search": ["the learned potential PET-MAD, with D3's dispersion, relaxed 32 placings of 2 pairs of endings, and has a work of separation of 1.92 J/m² for this one", "MgAl₂C₂ ends, before relaxing and in one cell of its face, in Al, C at 0.5 Å, Mg at 2.0 Å", "NbP ends, before relaxing and in one cell of its face, in P, Nb at 0.5 Å, Nb at 1.3 Å, P at 2.4 Å"], "other_endings": ["in the same DFT with NbP ending in P, P at 0.8 Å, Nb at 1.3 Å, Nb at 2.1 Å, which ranks 0.02 J/m² behind: electron barrier 2.15 eV, hole barrier 0.38 eV, dipole +1.62 eV and work of separation 1.72 J/m², with a bare work function of 5.52 eV for NbP and P–C nearest across (its joined cell's furthest atom, of Al, moved 0.83 Å; less sure, for charge in r²SCAN's own bands)", "another pair of endings ties with the first, in this ranking or in the potential's alone, so its values could have come first"], "bonding": "shortest distance across 2.00 Å (P–C, the film's atom first); contacts within 1.17 times their covalent radii and 0.7 Å of both atoms' shortest: P–C 2.5 per nm² at 2.00 Å, P–Al 7.6 per nm² at 2.35–2.57 Å, Nb–C 2.5 per nm² at 2.61 Å, Nb–Al 17.8 per nm² at 2.77–3.18 Å", "structure": {"cell_A": [[3.366, 0.0, 0.0], [0.0, 11.661, 0.0], [0.0, 0.0, 50.4]], "symbols": "Al C Mg C Al Al C Mg C Al Al C Mg C Al Al C Mg C Al Al C Mg C Al Al C Mg C Al Al C Mg C Al Al C Mg C Al Al C Mg C Al Al C Mg C Al Al C Mg C Al Al C Mg C Al Al C Mg C Al Al C Mg C Al Al C Mg C Al Al C Mg C Al P Nb Nb P P Nb Nb P P Nb Nb P P Nb Nb P P Nb Nb P P Nb Nb P P Nb Nb P P Nb Nb P", "substrate_atoms": 80, "positions_from_the_learned_potential_A": [[1.68, 0.98, 7.67], [3.37, 1.95, 8.1], [0.0, 0.0, 9.69], [1.68, 0.97, 11.25], [3.37, 1.94, 11.71], [1.68, 0.97, 13.44], [0.0, 1.94, 13.9], [0.0, 0.0, 15.46], [1.68, 0.97, 17.01], [0.0, 1.94, 17.47], [1.68, 0.97, 19.2], [0.0, 1.94, 19.66], [0.0, 0.0, 21.22], [1.68, 0.97, 22.77], [0.0, 1.94, 23.23], [1.67, 0.97, 24.94], [3.35, 1.95, 25.36], [3.28, 0.09, 26.92], [1.68, 1.0, 28.26], [0.02, 1.83, 29.11], [3.37, 3.89, 7.67], [1.68, 4.86, 8.1], [1.68, 2.92, 9.69], [0.0, 3.89, 11.25], [1.68, 4.86, 11.71], [0.0, 3.89, 13.44], [1.68, 4.86, 13.9], [1.68, 2.92, 15.46], [0.0, 3.89, 17.01], [1.68, 4.86, 17.47], [0.0, 3.89, 19.2], [1.68, 4.86, 19.66], [1.68, 2.92, 21.22], [0.0, 3.89, 22.77], [1.68, 4.86, 23.23], [3.36, 3.9, 24.99], [1.68, 4.86, 25.45], [1.65, 2.8, 26.98], [0.15, 3.8, 28.57], [1.83, 4.66, 28.95], [1.68, 6.81, 7.67], [3.37, 7.78, 8.1], [0.0, 5.83, 9.69], [1.68, 6.8, 11.25], [3.37, 7.77, 11.71], [1.68, 6.8, 13.44], [0.0, 7.77, 13.9], [0.0, 5.83, 15.46], [1.68, 6.8, 17.01], [0.0, 7.77, 17.47], [1.68, 6.8, 19.2], [0.0, 7.77, 19.66], [0.0, 5.83, 21.22], [1.68, 6.8, 22.77], [0.0, 7.77, 23.23], [1.7, 6.79, 25.0], [0.02, 7.77, 25.48], [0.09, 5.86, 27.09], [1.81, 6.75, 28.7], [0.1, 7.9, 29.27], [3.37, 9.72, 7.67], [1.68, 10.69, 8.1], [1.68, 8.75, 9.69], [0.0, 9.72, 11.25], [1.68, 10.69, 11.71], [0.0, 9.72, 13.44], [1.68, 10.69, 13.9], [1.68, 8.75, 15.46], [0.0, 9.72, 17.01], [1.68, 10.69, 17.47], [0.0, 9.72, 19.2], [1.68, 10.69, 19.66], [1.68, 8.75, 21.22], [0.0, 9.72, 22.77], [1.68, 10.69, 23.23], [0.0, 9.71, 24.98], [1.68, 10.69, 25.38], [1.73, 8.74, 27.04], [3.18, 9.73, 28.5], [1.5, 10.79, 28.87], [0.49, 0.66, 42.73], [2.18, 4.42, 41.52], [2.18, 1.17, 40.88], [0.5, 3.01, 40.35], [0.49, 11.54, 39.49], [2.18, 3.41, 38.44], [2.18, 0.28, 37.64], [0.49, 2.08, 37.1], [0.49, 10.6, 36.31], [2.19, 2.5, 35.21], [2.23, 11.0, 34.46], [0.54, 1.14, 33.92], [2.05, 3.86, 33.01], [2.3, 1.55, 32.08], [0.28, 4.22, 31.18], [0.64, 0.06, 31.04], [2.17, 6.49, 42.73], [0.5, 10.25, 41.52], [0.5, 7.0, 40.88], [2.18, 8.84, 40.35], [2.18, 5.71, 39.49], [0.5, 9.24, 38.44], [0.5, 6.11, 37.64], [2.18, 7.91, 37.1], [2.18, 4.77, 36.31], [0.48, 8.3, 35.25], [0.44, 5.15, 34.43], [2.12, 6.94, 33.93], [0.61, 9.63, 33.13], [0.39, 7.37, 32.11], [2.39, 9.91, 31.31], [2.0, 6.24, 30.63]], "relaxed_positions_A": [[1.68, 0.98, 7.67], [3.37, 1.95, 8.1], [0.0, 0.0, 9.69], [1.68, 0.97, 11.25], [3.37, 1.94, 11.71], [1.68, 0.97, 13.44], [0.0, 1.94, 13.9], [0.0, 0.0, 15.46], [1.68, 0.97, 17.01], [0.0, 1.94, 17.47], [1.68, 0.97, 19.2], [0.0, 1.94, 19.66], [0.0, 0.0, 21.22], [1.68, 0.97, 22.77], [0.0, 1.94, 23.23], [1.66, 0.97, 24.93], [3.34, 1.95, 25.37], [3.26, 0.11, 26.93], [1.63, 1.0, 28.28], [-0.03, 1.83, 29.13], [3.37, 3.89, 7.67], [1.68, 4.86, 8.1], [1.68, 2.92, 9.69], [0.0, 3.89, 11.25], [1.68, 4.86, 11.71], [0.0, 3.89, 13.44], [1.68, 4.86, 13.9], [1.68, 2.92, 15.46], [0.0, 3.89, 17.01], [1.68, 4.86, 17.47], [0.0, 3.89, 19.2], [1.68, 4.86, 19.66], [1.68, 2.92, 21.22], [0.0, 3.89, 22.77], [1.68, 4.86, 23.23], [3.35, 3.89, 24.99], [1.67, 4.86, 25.47], [1.59, 2.79, 26.98], [0.17, 3.8, 28.64], [1.86, 4.67, 28.95], [1.68, 6.81, 7.67], [3.37, 7.78, 8.1], [0.0, 5.83, 9.69], [1.68, 6.8, 11.25], [3.37, 7.77, 11.71], [1.68, 6.8, 13.44], [0.0, 7.77, 13.9], [0.0, 5.83, 15.46], [1.68, 6.8, 17.01], [0.0, 7.77, 17.47], [1.68, 6.8, 19.2], [0.0, 7.77, 19.66], [0.0, 5.83, 21.22], [1.68, 6.8, 22.77], [0.0, 7.77, 23.23], [1.7, 6.8, 24.99], [0.02, 7.77, 25.49], [0.1, 5.86, 27.07], [1.84, 6.73, 28.73], [0.13, 7.87, 29.27], [3.37, 9.72, 7.67], [1.68, 10.69, 8.1], [1.68, 8.75, 9.69], [0.0, 9.72, 11.25], [1.68, 10.69, 11.71], [0.0, 9.72, 13.44], [1.68, 10.69, 13.9], [1.68, 8.75, 15.46], [0.0, 9.72, 17.01], [1.68, 10.69, 17.47], [0.0, 9.72, 19.2], [1.68, 10.69, 19.66], [1.68, 8.75, 21.22], [0.0, 9.72, 22.77], [1.68, 10.69, 23.23], [0.01, 9.72, 24.98], [1.69, 10.69, 25.39], [1.77, 8.74, 27.03], [3.14, 9.72, 28.58], [1.47, 10.79, 28.89], [0.54, 0.62, 42.8], [2.23, 4.38, 41.59], [2.23, 1.12, 40.95], [0.55, 2.96, 40.42], [0.55, 11.49, 39.56], [2.23, 3.37, 38.52], [2.23, 0.24, 37.72], [0.55, 2.03, 37.17], [0.55, 10.55, 36.38], [2.25, 2.46, 35.29], [2.29, 10.96, 34.52], [0.6, 1.11, 34.0], [2.11, 3.83, 33.06], [2.37, 1.53, 32.15], [0.32, 4.17, 31.22], [0.7, 0.09, 31.05], [2.22, 6.45, 42.8], [0.55, 10.21, 41.59], [0.55, 6.95, 40.95], [2.23, 8.79, 40.42], [2.23, 5.66, 39.56], [0.55, 9.2, 38.52], [0.55, 6.07, 37.72], [2.23, 7.86, 37.17], [2.23, 4.72, 36.38], [0.53, 8.27, 35.31], [0.49, 5.11, 34.51], [2.17, 6.9, 34.0], [0.68, 9.6, 33.16], [0.43, 7.34, 32.16], [2.46, 9.92, 31.33], [2.04, 6.27, 30.66]], "largest_force_eV_per_A": 0.056}, "run_times": ["structure search with the learned potential PET-MAD and D3 (112 atoms): 239 s on 16 vCPUs (AMD EPYC).", "r²SCAN+rVV10 potentials and edges of a bulk crystal in our DFT code (5 atoms): 4 s on 16 vCPUs (AMD EPYC).", "HSE06 band edges of a bulk crystal in our DFT code (5 atoms): 6 s on 16 vCPUs (AMD EPYC).", "r²SCAN+rVV10 relaxation of a slab in our DFT code, 5 runs (32 to 112 atoms): 38 to 489 s each on 16 vCPUs (AMD EPYC, Intel Xeon).", "r²SCAN+rVV10 single point of a slab in our DFT code, 5 runs (32 to 112 atoms): 25 to 208 s each on 16 vCPUs (AMD EPYC, Intel Xeon)."]}